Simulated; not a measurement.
{"property": "local vibrational modes of a defect", "host": "bixbyite In₂O₃", "formula": "In2O3", "defect": "an interstitial H paired with an interstitial O", "symbol": "H_i–O_i", "charge": "+1", "space_group_of_the_host": "Ia-3", "series": ["Local modes of an interstitial H paired with another defect, in bixbyite In₂O₃", "Local modes of H_i–O_i in bixbyite In₂O₃, by charge", "Local modes of H_i–O_i(+1) across hosts"], "method": "Every value is calculated by DFT, and not measured, in the plane-wave PAW program VASP 6.6.1, and is in the meta-GGA r²SCAN unless it's under another method's name. The cell has 160 sites, on the lattice of r²SCAN in our DFT code, with one mean-value k-point, a cutoff of 500 eV and the PAW files H_GW, In_d and O_GW_new. Its charge has a uniform background, and its forces no correction for that. Each run began with a rough one in PBEsol, from neutral atoms, whose mismatch in charge can set off a BRMIX warning there. The form and spin that it starts from were the lowest at this charge in HSE06, in a search of many sites, shapes and spins in our DFT code, on an earlier build, in which this charge is stable for some Fermi levels. That leaves out states whose carrier spreads into the host's bands. Such a search misses a lower form in about 4% of cases. r²SCAN relaxed that start, and moved each light atom (H#2 and O#1) by ±0.02 Å along three axes. The other force constants began as the perfect supercell's in r²SCAN, with guessed springs for new bonds. Those that a local mode needs were then calculated, by further moves along it, until at least 95% of it lay along calculated moves. That analysis is by our own code. To compare methods, r²SCAN, the screened hybrid HSE06 and the GGAs PBEsol and RPBE were each set to relax the defect in a cell of 80 sites with one k-point, and to move it there along the highest of those modes, up to three (only the highest of a degenerate set), allowing for a small change in their shape. All keep that one lattice. Each method's own would change its values. A stretch's anharmonic levels solve Schrödinger's equation on r²SCAN's curve along that mode alone. That leaves out its coupling to bends, rotation and the neighbours' own motion, which matters most for H between two atoms or in a strong hydrogen bond. There is no dispersion term, spin–orbit coupling, temperature or zero-point expansion of the lattice.", "lab_check": "For modes of H, r²SCAN passed a check against 43 measured lines, mostly stretches, in Si, Ge, III–V and II–VI compounds and oxides. Taking the anharmonic fundamental where one is given, it was 3.3% off on average and 12% at worst, and its changes between defects in one host were 15% off, with the right sign in all 61 that were over 3%. Ten of those stretches have only a harmonic value, which was 5% too high on average. With the same anharmonic shifts, HSE06 was about 4% off (mostly too high), PBEsol 6% (mostly too low) and RPBE 3%. For modes of heavier atoms, r²SCAN passed a check against 45 measured lines in semiconductors, with none in an oxide. It found no mode for one. Its harmonic values of the rest were 2.0% off on average and 9% at worst, and its changes between defects in one host were 8% off, with the right sign in 269 of the 270 that were over 3%. HSE06 was about 2% off, and PBEsol and RPBE 3 to 4% too low. Over both H and heavier atoms, 45 isotope shifts were 4.6% off. Most of the measured lines were read in abstracts, reviews and tables, and no mode in a gap of the host's bands was among them.", "known_error": "Most defects' modes in such crystals differ by under 3% between this cell and a smaller one. But among those for which the smaller was given up, as here, they differed by up to 15%, and no cell larger than this one was tried. Harder PAW files at 950 eV changed 115 defects' modes by 0.5% on average and 7% at most. Moving every atom changed three defects' by at most 0.2%. A mode near a band's edge can count as local in one cell and not in another, and one can be missed if it's weakly localised, above all in a gap, or if it lies mostly on a displaced neighbour. Under 1,000 cm⁻¹ HSE06's values, which come from its forces, are now and then rough. ", "definitions": "A local mode here lies outside the perfect crystal's phonon bands (over 1% above their top, or in a gap and 2.5% clear of them), and has at least 30% of its kinetic energy on the light atoms and their neighbours. The defect's other atoms may have modes of their own, which are given apart, and only where they were calculated and lie over 2% above the bands. The point group is that of the atoms within about 3 Å of the defect, to 0.05 Å. Modes that it makes degenerate are given as one, at their mean, since the cell's shape and its k-points can split them, and can lower the point group too. Wavenumbers are harmonic unless they're called anharmonic, and are for each element's commonest isotope. Whether a mode shows in infrared absorption or Raman scattering isn't calculated. A light atom's force constants and own wavenumbers are with every other atom held, along its three principal axes, and aren't lines of a spectrum. Its quartiles are those of the wavenumbers among which its kinetic energy along that axis is shared once all atoms move. Inside the host's bands these are rough, since they rest mostly on the perfect crystal's force constants, and are no sharp lines. A small v is a vacancy.", "notes": ["The perfect host's force constants were calculated with the PAW file In_d_GW in place of In_d.", "A smaller cell, of 80 sites, was tried first and given up. A light atom's bond came out 0.3% off the search's."], "structure_in_r²SCAN": {"shape": "One O lies between the sites, with 1 H at 1.47 Å, 1 O at 1.48 Å and 2 In at 2.13 to 2.25 Å. One H lies between the sites, with 1 O at 1.02 Å. Those two atoms are 1.47 Å apart. Of the host's other atoms, these have drawn apart: In–O from 2.21 to 3.04 Å.", "point_group": "C1", "atoms_Å": {"O#1": "0.000 0.000 0.000", "H#2": "-1.270 -0.680 0.302", "O#3": "-2.149 -1.134 0.048", "O#4": "-0.666 1.302 -0.253", "In#5": "1.500 0.105 1.508", "In#6": "-1.240 -0.145 -1.873"}, "largest_force_left_eV/Å": 0.005}, "electrons_in_r²SCAN": {"net_spin_μB": 0, "least_gap_within_one_spin_at_the_k_point_eV": 2.34, "energies_of_other_net_spins_above_it_unrelaxed_with_80_sites_and_one_k_point_eV": {"2 μB": 2.6}}, "top_of_the_host's_phonon_bands_in_r²SCAN": "628 cm⁻¹, from the force constants of a perfect cell of 160 sites. Those lack the long-range field of the longest longitudinal optical waves, which may lie higher, or in a gap. Without that field a gap among the optical bands can also close, and a mode in it then isn't listed.", "local_modes": [{"r²SCAN_wavenumber_cm⁻¹": 2618, "degeneracy": 1, "lies": "317% above the host's phonon bands", "motion": "It mainly stretches O#3–H#2.", "shares_of_its_kinetic_energy": {"H#2": 0.93, "O#3": 0.07}, "moves_for_a_longest_of_1": {"H#2": "0.81 0.46 0.35", "O#3": "-0.06 -0.03 -0.02"}, "changes_of_bonds_with_those_moves": {"H#2–O#3": 1.06, "O#1–H#2": -0.83}, "direction_of_H#2's_move": "20° from a ⟨111⟩ direction", "isotopes_in_r²SCAN": [{"change": "D in place of H at H#2", "wavenumber_cm⁻¹": 1919, "shift_cm⁻¹": -698.8, "ratio_of_H's_to_D's": 1.364}, {"change": "¹⁸O in place of ¹⁶O at O#3", "wavenumber_cm⁻¹": 2607, "shift_cm⁻¹": -10.2}], "anharmonic_in_r²SCAN": {"fundamental_cm⁻¹": "not given, as the stretch pulls on the neighbours too hard for one coordinate to describe it, which makes its harmonic value rough too", "change_in_O#3–H#2_in_Å_and_energy_in_eV": ["-0.294 2.867", "-0.147 0.426", "0.000 0.000", "0.147 0.160", "0.294 0.387", "0.442 0.538", "0.589 0.653", "0.736 0.851"]}, "by_method_with_80_sites_and_one_k_point_cm⁻¹": {"r²SCAN": 2636, "HSE06": 2764, "PBEsol": 2119, "RPBE": 2416}, "methods'_range_as_%_of_their_mean": 25.9}, {"r²SCAN_wavenumber_cm⁻¹": 1362, "degeneracy": 1, "lies": "117% above the host's phonon bands", "motion": "H#2 moves across its bond to O#3: a bend, or wag.", "shares_of_its_kinetic_energy": {"H#2": 0.99}, "moves_for_a_longest_of_1": {"H#2": "0.05 -0.65 0.76"}, "changes_of_bonds_with_those_moves": {"O#1–H#2": 0.41}, "direction_of_H#2's_move": "5° from a ⟨110⟩ direction", "isotopes_in_r²SCAN": [{"change": "D in place of H at H#2", "wavenumber_cm⁻¹": 970, "shift_cm⁻¹": -392.1, "ratio_of_H's_to_D's": 1.404}], "by_method_with_80_sites_and_one_k_point_cm⁻¹": {"r²SCAN": 1363, "HSE06": 1355, "PBEsol": 1394, "RPBE": 1357}, "methods'_range_as_%_of_their_mean": 2.9}, {"r²SCAN_wavenumber_cm⁻¹": 1016, "degeneracy": 1, "lies": "62% above the host's phonon bands", "motion": "H#2 moves across its bond to O#3: a bend, or wag.", "shares_of_its_kinetic_energy": {"H#2": 0.92, "O#3": 0.04, "O#4": 0.02}, "moves_for_a_longest_of_1": {"H#2": "-0.57 0.61 0.55", "O#3": "0.03 -0.03 -0.03"}, "changes_of_bonds_with_those_moves": {"O#1–H#2": 0.33}, "direction_of_H#2's_move": "2° from a ⟨111⟩ direction", "isotopes_in_r²SCAN": [{"change": "D in place of H at H#2", "wavenumber_cm⁻¹": 741, "shift_cm⁻¹": -274.9, "ratio_of_H's_to_D's": 1.371}], "by_method_with_80_sites_and_one_k_point_cm⁻¹": {"r²SCAN": 1011, "HSE06": 1044, "PBEsol": 1085, "RPBE": 1031}, "methods'_range_as_%_of_their_mean": 7.0}, {"r²SCAN_wavenumber_cm⁻¹": 920, "degeneracy": 1, "lies": "47% above the host's phonon bands", "motion": "It mainly stretches O#4–O#1.", "shares_of_its_kinetic_energy": {"O#1": 0.49, "O#4": 0.49}, "moves_for_a_longest_of_1": {"O#1": "0.49 -0.82 0.29", "H#2": "-0.45 0.40 0.49", "O#3": "0.05 -0.02 -0.02", "O#4": "-0.38 0.93 -0.05"}, "changes_of_bonds_with_those_moves": {"H#2–O#3": -0.12, "O#1–H#2": 0.29, "O#1–O#4": 1.98, "O#1–In#5": -0.52, "O#1–In#6": 0.47}, "direction_of_O#1's_move": "22° from a ⟨110⟩ direction", "isotopes_in_r²SCAN": [{"change": "¹⁸O in place of ¹⁶O at O#1", "wavenumber_cm⁻¹": 895, "shift_cm⁻¹": -25.2}, {"change": "¹⁸O in place of ¹⁶O at O#4", "wavenumber_cm⁻¹": 895, "shift_cm⁻¹": -25.4}]}], "light_atoms_in_r²SCAN": [{"atom": "H#2", "neighbours_Å": {"O#3": 1.022}, "nearest_N_O_or_F_that_it_faces": "O#1, at 1.47 Å from it and 2.43 Å from O#3, with an angle of 154° at the H", "principal_axes": [{"axis": "-0.81 -0.46 -0.36", "force_constant_eV/Å²": 23.6, "own_wavenumber_cm⁻¹": 2524, "quartiles_cm⁻¹": [2620, 2620, 2620]}, {"axis": "0.04 -0.66 0.75", "force_constant_eV/Å²": 6.81, "own_wavenumber_cm⁻¹": 1355, "quartiles_cm⁻¹": [1360, 1360, 1360]}, {"axis": "-0.58 0.60 0.55", "force_constant_eV/Å²": 3.62, "own_wavenumber_cm⁻¹": 988, "quartiles_cm⁻¹": [1020, 1020, 1020]}], "harmonic_zero_point_energy_saved_by_D_meV": 86}, {"atom": "O#1", "neighbours_Å": {"H#2": 1.472, "O#4": 1.484, "In#5": 2.129, "In#6": 2.251}, "principal_axes": [{"axis": "-0.58 0.71 -0.39", "force_constant_eV/Å²": 27.5, "own_wavenumber_cm⁻¹": 683, "quartiles_cm⁻¹": [220, 610, 920]}, {"axis": "0.58 0.70 0.41", "force_constant_eV/Å²": 15.4, "own_wavenumber_cm⁻¹": 511, "quartiles_cm⁻¹": [320, 570, 610]}, {"axis": "0.57 0.01 -0.82", "force_constant_eV/Å²": 4.19, "own_wavenumber_cm⁻¹": 267, "quartiles_cm⁻¹": [170, 190, 320]}]}], "bonds_by_method_with_80_sites_and_one_k_point_Å": {"H#2–O#3": {"r²SCAN": 1.021, "HSE06": 1.013, "PBEsol": 1.066, "RPBE": 1.038}, "H#2···O#1": {"r²SCAN": 1.473, "HSE06": 1.475, "PBEsol": 1.388, "RPBE": 1.441}, "O#1–H#2": {"r²SCAN": 1.473, "HSE06": 1.475, "PBEsol": 1.388, "RPBE": 1.441}}, "host_crystal": {"primitive_cell_Å": ["5.0785 5.0785 5.0785", "5.0785 -5.0785 -5.0785", "-5.0785 5.0785 -5.0785"], "supercell_matrices": {"160 sites": [[-1, 1, 0], [-1, -1, -2], [-1, -2, -1]], "80 sites": [[1, 0, 1], [0, 1, 1], [-1, -1, 0]]}}, "run_times": ["r²SCAN relaxation, force constants and local modes, in VASP, in the small cell (82 atoms): 6,506 s on 16 vCPUs (Intel Xeon).", "r²SCAN relaxation, force constants and local modes, in VASP, in the main cell (162 atoms): 10,302 s on 32 vCPUs (Intel Xeon).", "r²SCAN relaxation and displacements, in VASP, in the small cell (82 atoms): 765 s on 16 vCPUs (AMD EPYC).", "HSE06 relaxation and displacements, in VASP, in the small cell (82 atoms): 2,866 s on 32 vCPUs (Intel Xeon).", "PBEsol relaxation and displacements, in VASP, in the small cell (82 atoms): 808 s on 16 vCPUs (AMD EPYC).", "RPBE relaxation and displacements, in VASP, in the small cell (82 atoms): 575 s on 16 vCPUs (AMD EPYC).", "r²SCAN single point at another spin, in VASP, in the small cell (82 atoms): 311 s on 16 vCPUs (Intel Xeon)."]}